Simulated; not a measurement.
{"property": "energy of slip along a plane", "host": "CdTe", "host_structure": "zinc-blende", "slip": "slip by 1/2[1 -1 0] on (1 1 1), in the shuffle set", "condition": "2×10²⁰ free electrons per cm³", "series": ["The slip by 1/2[1 -1 0] on (1 1 1), in the shuffle set in zinc-blende CdTe, by free carriers"], "definition": "It's the generalised stacking-fault energy: the excess over the perfect crystal, for each unit of area, as the crystal above a plane slips on that below. Its highest value is the unstable fault energy, and isn't a dislocation's Peierls barrier. On the straight path the atoms and the cell relax only along the normal. Its second half mirrors its first. On the free path they also relax sideways, at right angles to the vector. No atom relaxes along the vector, and the plane keeps its smallest cell, so a lower route may exist. The carriers have a uniform background of opposite charge in place of dopants, in the neutral crystal's lattice. The smearing weakens their binding, and a deep level can draw only on the carriers of this short cell.", "method": "r²SCAN, with plane waves and PAW, in a leaning periodic cell of 12 atoms with no vacuum, and one slip plane in its 23 Å. The learned potential PET-MAD mapped 187 shifts, up to 1.6 Å to either side of the straight path, in the unstrained neutral crystal. Its lowest route gave the free path's starts. The plane waves faded out smoothly about a cutoff of 390 eV, with Gaussian smearing of 0.1 eV, and energies are taken to zero width. It was relaxed on 8×8×1 (generalised) k-points, and its energy is on 18×18×2 (generalised). The DFT code's search for lower electronic states ran on each final structure, and included magnetic ones. HSE06, PBEsol and LDA repeated the highest points as single points on r²SCAN's structures, at 300, 300 and 300 eV. The structures were scaled by 0.990 for PBEsol and 0.977 for LDA, which brings the pure host to that functional's own volume. HSE06 took the coarser mesh, and its energies add r²SCAN's change from that to the finer one. There is no spin–orbit coupling, and no vibration or temperature. Neighbours are listed out to 3.46 Å, or to 1.22 times the nearest one's distance if that is more.", "known_errors": "The energy of slip hasn't been checked against measurements. Cells half as long again moved six curves' tops by 0.3% on average. A search on a wider grid, with about four times the points, found no lower unbroken path for any of 20 curves drawn at random. The effect of strain or of carriers hasn't been checked against measurements.", "geometry_r2SCAN": {"vector_in_the_printed_cells_ang": [2.318, -4.016, 0.0], "its_length_ang": 4.637, "gap_between_the_atomic_planes_ang": 2.839}, "straight_path": {"highest_energy_mJ_per_m2": {"r2SCAN": 467, "HSE06": 494, "PBEsol": 442, "LDA": 467}, "agreement": "The methods agree on the sign. They span 52, or 11% of their mean size.", "its_share_of_the_vector": 0.5, "steepest_slope_r2SCAN_GPa": 3.44, "curve_r2SCAN": {"share_of_the_vector": [0.062, 0.125, 0.188, 0.25, 0.312, 0.375, 0.438, 0.5], "energy_mJ_per_m2": [10.1, 40.5, 91.9, 164, 255, 354, 435, 467], "restoring_stress_GPa": [0.7, 1.41, 2.14, 2.85, 3.36, 3.27, 2.11, 0.0], "expansion_along_the_normal_ang": [-0.01, -0.02, -0.04, -0.07, -0.08, -0.09, -0.1, -0.09], "shortest_distance_across_the_plane_ang": ["Cd–Te 2.84", "Cd–Te 2.86", "Cd–Te 2.88", "Cd–Te 2.93", "Cd–Te 3.00", "Cd–Te 3.11", "Cd–Te 3.26", "Cd–Te 3.45"]}, "at_the_highest_point_r2SCAN": {"on_the_coarser_mesh_mJ_per_m2": 462, "nearest_inequivalent_atoms": [{"element": "Cd", "height_ang": -5.16, "neighbours_ang": "4 Te at 2.841", "bader_charge_e": 0.6}, {"element": "Te", "height_ang": -2.32, "neighbours_ang": "1 Cd at 2.838, 3 Cd at 2.874", "bader_charge_e": -0.59}, {"element": "Cd", "height_ang": -1.28, "neighbours_ang": "3 Te at 2.874, 2 Te at 3.449", "bader_charge_e": 0.67}, {"element": "Te", "height_ang": 1.28, "neighbours_ang": "3 Cd at 2.873, 2 Cd at 3.449", "bader_charge_e": -0.71}, {"element": "Cd", "height_ang": 2.32, "neighbours_ang": "1 Te at 2.845, 3 Te at 2.873", "bader_charge_e": 0.6}, {"element": "Te", "height_ang": 5.16, "neighbours_ang": "3 Cd at 2.835, 1 Cd at 2.845", "bader_charge_e": -0.62}], "cell_ang": [[4.637, 0.0, 0.0], [2.318, 4.016, 0.0], [-1.159, 2.008, 22.624]], "atoms_ang": ["Te 2.318 4.016 1.464", "Cd 2.318 1.339 2.409", "Te 2.318 1.339 5.246", "Cd 4.637 2.677 6.200", "Te 4.637 2.677 9.038", "Cd 2.318 4.016 10.084", "Te 3.478 2.008 12.638", "Cd 1.159 3.346 13.681", "Te 1.159 3.346 16.526", "Cd 3.478 4.685 17.457", "Te 3.478 4.685 20.305", "Cd 3.478 2.008 21.247"]}}, "free_path": {"highest_energy_mJ_per_m2": {"r2SCAN": 387, "HSE06": 430, "PBEsol": 367, "LDA": 383}, "agreement": "The methods agree on the sign. They span 63, or 16% of their mean size.", "its_share_of_the_vector": 0.5, "curve_r2SCAN": {"share_of_the_vector": [0.062, 0.125, 0.188, 0.25, 0.312, 0.375, 0.438, 0.5, 0.562, 0.625, 0.688, 0.75, 0.812, 0.875, 0.938], "energy_mJ_per_m2": [10.0, 40.0, 89.3, 156, 235, 312, 367, 387, 367, 312, 235, 156, 89.3, 40.0, 10.0], "restoring_stress_GPa": [0.69, 1.38, 2.02, 2.56, 2.78, 2.36, 1.31, 0.0, -1.31, -2.36, -2.78, -2.56, -2.02, -1.38, -0.69], "expansion_along_the_normal_ang": [-0.01, -0.02, -0.05, -0.09, -0.14, -0.2, -0.25, -0.28, -0.25, -0.2, -0.14, -0.09, -0.05, -0.02, -0.01], "move_to_the_side_ang": [-0.01, -0.06, -0.13, -0.24, -0.39, -0.59, -0.79, -0.87, -0.79, -0.59, -0.39, -0.24, -0.13, -0.06, -0.01], "shortest_distance_across_the_plane_ang": ["Cd–Te 2.84", "Cd–Te 2.86", "Cd–Te 2.88", "Cd–Te 2.93", "Cd–Te 2.99", "Cd–Te 3.08", "Cd–Te 3.23", "Cd–Te 3.41", "Cd–Te 3.23", "Cd–Te 3.08", "Cd–Te 2.99", "Cd–Te 2.93", "Cd–Te 2.88", "Cd–Te 2.86", "Cd–Te 2.84"]}, "at_the_highest_point_r2SCAN": {"on_the_coarser_mesh_mJ_per_m2": 379, "nearest_inequivalent_atoms": [{"element": "Cd", "height_ang": -5.04, "neighbours_ang": "1 Te at 2.833, 2 Te at 2.839, 1 Te at 2.849", "bader_charge_e": 0.6}, {"element": "Te", "height_ang": -2.21, "neighbours_ang": "2 Cd at 2.832, 2 Cd at 2.881", "bader_charge_e": -0.59}, {"element": "Cd", "height_ang": -1.19, "neighbours_ang": "1 Te at 2.831, 2 Te at 2.881, 2 Te at 3.410", "bader_charge_e": 0.67}, {"element": "Te", "height_ang": 1.19, "neighbours_ang": "1 Cd at 2.846, 2 Cd at 2.900, 2 Cd at 3.410", "bader_charge_e": -0.73}, {"element": "Cd", "height_ang": 2.26, "neighbours_ang": "2 Te at 2.845, 2 Te at 2.900", "bader_charge_e": 0.61}, {"element": "Te", "height_ang": 5.1, "neighbours_ang": "3 Cd at 2.835, 1 Cd at 2.844", "bader_charge_e": -0.62}], "cell_ang": [[4.637, 0.0, 0.0], [2.318, 4.016, 0.0], [-1.915, 1.571, 22.435]], "atoms_ang": ["Te 2.436 4.084 1.560", "Cd 2.436 1.406 2.507", "Te 2.451 1.415 5.342", "Cd 4.775 2.757 6.297", "Te 4.660 2.690 9.127", "Cd 2.310 4.011 10.145", "Te 2.801 1.617 12.524", "Cd 0.450 2.937 13.591", "Te 0.528 2.982 16.434", "Cd 2.848 4.321 17.366", "Te 2.842 4.318 20.213", "Cd 2.842 1.641 21.155"]}}, "perfect_crystal_r2SCAN": {"space_group": "F-43m (216)", "unstrained_cell_to_which_the_indices_refer": {"a_ang": 6.558, "b_ang": 6.558, "c_ang": 6.558, "alpha": 90.0, "beta": 90.0, "gamma": 90.0}, "bulk_modulus_at_fixed_shape_and_sites_GPa": 40, "unstrained_gap_eV": 1.17, "atoms": [{"element": "Te", "neighbours_ang": "4 Cd at 2.839", "bader_charge_e": -0.62}, {"element": "Cd", "neighbours_ang": "4 Te at 2.839", "bader_charge_e": 0.61}]}, "run_times": ["r²SCAN relaxation of the perfect crystal, in the DFT code (2 atoms): 9 s on 8 vCPUs (AMD EPYC).", "a search of paths of slip on the learned potential PET-MAD (6 atoms): 25 s on 16 vCPUs (AMD EPYC).", "r²SCAN single points of the perfect crystal, in the DFT code (12 atoms): 127 s on 8 vCPUs (Intel Xeon).", "r²SCAN relaxations and single points along a slip, in the DFT code, 3 runs (12 atoms): 341 to 5,746 s each on 16 vCPUs (Intel Xeon, Intel Xeon Platinum 8375C).", "HSE06 single points on r²SCAN's structures, in the DFT code (12 atoms): 596 s on 16 vCPUs (Intel Xeon Platinum 8375C).", "PBEsol search for the perfect crystal's volume, in the DFT code (2 atoms): 4 s on 8 vCPUs (AMD EPYC).", "PBEsol single points on r²SCAN's structures, in the DFT code (12 atoms): 198 s on 16 vCPUs (AMD EPYC 9755).", "LDA search for the perfect crystal's volume, in the DFT code (2 atoms): 3 s on 8 vCPUs (AMD EPYC).", "LDA single points on r²SCAN's structures, in the DFT code (12 atoms): 172 s on 16 vCPUs (Intel Xeon 6975P-C)."]}